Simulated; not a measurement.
{"subject": "Segregation of Re to the Σ5 (001) twist boundary of Rh (fcc)", "series": ["Guests at the Σ5 (001) twist boundary of Rh (fcc), in which the guest changes", "Re at the grain boundaries of Rh (fcc), in which the boundary changes", "Re at the Σ5 (001) twist boundary of fcc metals, in which the host changes"], "method": "Plane-wave PAW r²SCAN, at a cutoff of 450 eV, with no spin–orbit coupling, zero-point energy or entropy. The periodic cell has 150 sites and one guest for every 0.72 nm² of the boundary, 8.5 Å from its images. Its size is fixed, and its second boundary, whose atoms are held, is 13.6 Å away. The learned potential PET-MAD proposed forms at the boundary from 35 starts. r²SCAN relaxed 10 of those forms, mostly the likeliest to be lowest. The perfect crystal, in a cell of 108 sites, was searched likewise. The starts had the guest both on sites and in holes, and an atom that it replaces goes to the perfect crystal. The boundary has more symmetry than the whole cell, so some of the forms that were relaxed may be near copies. Only the lowest of any that match is listed. A guest beside a vacancy wasn't tried, and a large one may lie lower there. Relaxations ran to 0.015 eV/Å, looser than the program's default, on 5 k-points with a Gaussian smearing of 0.25 eV. Each energy is a single point on 27 k-points, at a smearing of 0.15 eV, with a search for lower electronic states, extrapolated to no smearing. In those the program solves a few k-points and interpolates to the rest, which isn't its default, and the search's trials take a coarser mesh. The other cells' meshes are about as dense. The other methods are such single points on r²SCAN's lowest structures, scaled to their own volume of Rh: PBEsol (360 eV, lengths × 0.9943) and RPBE (360 eV, lengths × 1.0142). Neighbours are an element's atoms up to 1.25 times as far as its nearest. A segregation energy is a form's energy less that of the guest's lowest form in the perfect crystal, so a negative one means that the boundary binds it. Whether the guest would dissolve or precipitate isn't tested.", "known_errors": "In our tests on 14 cases in metals, twice the area moved the lowest segregation energy by 0.04 eV on average (6% of the mean size, and at most 0.20 eV), and the change in the work of separation by 0.05 eV on average (5% of the mean size, and at most 0.39 eV). Harder searches on other potentials found a form over 0.05 eV lower, in the bulk or at the boundary, in none of 40 random cases, and on the faces in 1 of 40.", "lab_check": "This sort missed its lab check, of segregation energies in metals. Differences between guests' enthalpies in one metal were off by 0.43 eV, or 139% of their measured size. The median of three of our higher-energy boundaries stood for a polycrystal. Ours is the lowest site's energy at 0 K, while a measurement is made hot, and averages over many sites.", "clean_boundary": {"method": "r²SCAN", "crystal": "fcc", "sigma": 5, "disorientation_deg": 36.87, "energy_J_m2": 1.203, "excess_volume_A": 0.25, "work_of_separation_J_m2": 4.09, "roomiest_hole_radius_A": 2.0, "roomiest_hole_radius_in_the_bulk_A": 1.9, "repeat_in_coincidence_cells": 1, "found_by": "A search of 1,241 trials on interatomic potentials, ranked by the learned PET-MAD, varied the grains' slide, the boundary's number of atoms and its repeat, at the crystal's composition. r²SCAN relaxed the lowest candidates, and this is the lowest of those that ended soundly, or the simplest that ties with it. Another form lies within 3% of its energy."}, "in_the_perfect_crystal": [{"form": "in place of Rh", "r²SCAN": {"site_without_the_guest": {"neighbours": "12 Rh at a mean 2.69 Å", "Voronoi_volume_A3": 13.7}, "guest_to_neighbours_A": {"Rh": [2.66, 2.66, 2.66, 2.66, 2.66, 2.66, 2.66, 2.66, 2.66, 2.66, 2.66, 2.66]}, "guest_Voronoi_volume_A3": 13.4, "largest_move_of_the_host_A": 0.02, "guest_Bader_charge_e": 0.66}}], "at_the_boundary": [{"form": "in place of Rh, 3.0 Å from the plane", "r²SCAN": {"site_without_the_guest": {"neighbours": "12 Rh at a mean 2.69 Å", "Voronoi_volume_A3": 13.7}, "guest_to_neighbours_A": {"Rh": [2.6, 2.6, 2.61, 2.63, 2.65, 2.66, 2.69, 2.7, 2.7, 2.71, 2.72, 2.72]}, "guest_Voronoi_volume_A3": 13.4, "largest_move_of_the_host_A": 0.05, "guest_Bader_charge_e": 0.67, "segregation_energy_eV": -0.15}}, {"form": "in place of Rh, 3.0 Å from the plane (the tightest site)", "r²SCAN": {"site_without_the_guest": {"neighbours": "12 Rh at a mean 2.67 Å", "Voronoi_volume_A3": 13.5}, "guest_to_neighbours_A": {"Rh": [2.62, 2.62, 2.62, 2.62, 2.67, 2.67, 2.67, 2.67, 2.68, 2.68, 2.68, 2.68]}, "guest_Voronoi_volume_A3": 13.2, "largest_move_of_the_host_A": 0.03, "guest_Bader_charge_e": 0.66, "segregation_energy_eV": 0.04}}, {"form": "in place of Rh, 0.9 Å from the plane (the roomiest site)", "r²SCAN": {"site_without_the_guest": {"neighbours": "12 Rh at a mean 2.77 Å", "Voronoi_volume_A3": 15.3}, "guest_to_neighbours_A": {"Rh": [2.69, 2.69, 2.69, 2.69, 2.7, 2.7, 2.7, 2.7, 2.82, 2.83, 2.84, 2.85]}, "guest_Voronoi_volume_A3": 14.9, "largest_move_of_the_host_A": 0.04, "guest_Bader_charge_e": 0.58, "segregation_energy_eV": 0.52}}], "lowest_form": {"segregation_energy_eV": {"r²SCAN": -0.15, "PBEsol": -0.15, "RPBE": -0.13}, "agreement": "The methods agree on the sign. In r²SCAN, PBEsol and RPBE the boundary binds the guest. They span 0.02 eV, or 13% of the largest."}, "cohesion": {"method": "The cell is parted at the weakest cut that was found for the clean boundary (others may be as weak) by 13 Å of vacuum, with a dipole correction, and relaxed. The change in the work of separation is the guest's energy on the faces less that in its lowest form at the boundary (Rice and Wang's measure), so a positive one strengthens it and a negative one embrittles it. This is ideal brittle parting, with no plasticity, and it matters only as far as the guest gathers there. r²SCAN relaxed 1 of the potential's forms on the faces.", "lab_check": "This sort passed its lab check, of the sign of a guest's effect on cohesion in metals. Most of those measurements are loose, and the size of the change is unchecked.", "with_the_guest_in_its_lowest_form_on_or_just_under_either_face": {"form": "in place of Rh, 1.7 Å beneath the outermost plane of a face", "r²SCAN": {"site_without_the_guest": {"neighbours": "12 Rh at a mean 2.67 Å", "Voronoi_volume_A3": 13.4}, "guest_to_neighbours_A": {"Rh": [2.58, 2.58, 2.58, 2.58, 2.67, 2.67, 2.67, 2.67, 2.72, 2.72, 2.72, 2.72]}, "guest_Voronoi_volume_A3": 13.2, "largest_move_of_the_host_A": 0.03, "guest_Bader_charge_e": 0.73, "change_in_work_function_eV": -0.06, "segregation_energy_eV": -0.32}, "change_in_work_of_separation_eV_per_guest": {"r²SCAN": -0.18, "PBEsol": -0.15, "RPBE": -0.16}, "at_this_coverage": {"r²SCAN": {"J_m2": -0.04, "percent_of_the_clean_work": -1.0}}, "agreement": "The methods agree on the sign. In r²SCAN, PBEsol and RPBE it lowers the work of separation of the boundary. They span 0.03 eV, or 17% of the largest."}, "with_the_guest_left_where_that_cut_finds_it": "the same form"}, "structure": {"about": "The lowest form at the boundary, relaxed in r²SCAN, in Å, from the guest outwards. The boundary is normal to z.", "cell": [[6.009, 6.009, 0.0], [-6.009, 6.009, 0.0], [-1.795, 2.99, 29.013]], "atoms": "Re 0.00 0.00 0.00; Rh -0.62 -1.81 1.76; Rh -1.82 0.56 1.78; Rh 1.82 -0.64 1.76; Rh -1.17 2.36 -0.04; Rh 2.37 1.18 -0.05; Rh -2.37 -1.21 -0.09; Rh 1.21 -2.41 -0.06; Rh -1.77 0.59 -1.95; Rh 0.61 1.77 -1.95; Rh -0.57 -1.80 -1.94; Rh 1.79 -0.61 -1.95; Rh 0.61 1.77 1.97; Rh 1.20 3.58 -0.05; Rh -3.61 1.18 -0.05; Rh -1.17 -3.63 -0.05; Rh 3.61 -1.21 -0.09; Rh 0.01 -0.01 -3.87; Rh 1.23 -0.01 4.06; Rh -1.14 1.20 4.07; Rh -2.97 3.01 1.77; Rh -4.18 -0.65 1.76; Rh 4.19 0.58 1.77; Rh -0.61 4.22 1.77; Rh 3.03 3.01 1.76; Rh -2.36 -1.23 3.82; Rh -0.58 4.19 -1.96; Rh -4.20 -0.62 -1.96; Rh -2.99 -3.03 -1.97; Rh -1.18 2.39 -3.86; Rh 4.22 0.60 -1.96; Rh 0.62 -4.22 -1.96; Rh -2.38 -1.22 -3.86; Rh 2.41 1.18 -3.86; Rh 3.02 -3.03 -1.96; Rh 1.22 -2.41 -3.86; Rh 0.63 -4.22 2.01; Rh 0.08 -2.44 4.06; Rh 2.43 2.36 4.06; Rh 0.06 3.57 4.06; Rh -3.61 1.19 -3.87; Rh 1.23 3.61 -3.87; Rh 3.66 -1.23 3.84; Rh -1.19 -3.63 -3.87; Rh 3.64 -1.22 -3.88; Rh -3.57 2.36 4.06; Rh -0.57 -0.63 5.88; Rh -6.00 0.00 -0.05; Rh 0.62 1.79 -5.76; Rh -1.79 0.59 -5.76; Rh -0.59 -1.83 -5.76; Rh 1.83 -0.62 -5.76; Rh 0.65 1.78 5.92; Rh -4.79 -0.01 4.06; Rh 1.86 -1.82 5.88; Rh 4.87 1.20 4.06; Rh -2.96 0.56 5.88; Rh 3.05 0.57 5.88; Rh -1.76 2.99 5.88; Rh -1.76 -3.01 5.87; Rh -0.58 4.18 -5.77; Rh -4.18 -0.62 -5.77; Rh 0.01 -6.03 -3.86; Rh -2.99 -3.02 -5.76; Rh 0.62 -4.21 -5.76; Rh 4.22 0.59 -5.77; Rh 3.02 -3.02 -5.76; Rh 0.64 -4.23 5.92; Rh 1.86 4.19 5.88; Rh 0.02 -0.01 -7.64; Rh 1.24 -0.03 7.79; Rh -1.17 1.18 7.79; Rh -0.57 5.38 5.88; Rh -1.19 2.39 -7.68; Rh -2.39 -1.23 -7.68; Rh 2.43 1.20 -7.68; Rh 1.23 -2.42 -7.68; Rh 0.04 -2.42 7.79; Rh -2.36 -1.23 7.79; Rh 2.45 2.38 7.79; Rh 1.23 3.58 -7.67; Rh -1.19 -3.62 -7.67; Rh 3.62 -1.23 -7.68; Rh 0.04 3.59 7.80; Rh -3.56 2.38 7.79; Rh -4.77 -0.03 7.79; Rh 4.84 1.18 7.79; Rh 2.43 -4.81 -7.67; Rh -2.36 4.78 7.80; Rh -1.76 0.56 -9.49; Rh 0.60 1.77 -9.50; Rh -0.56 -1.80 -9.49; Rh 1.81 -0.60 -9.49; Rh -0.56 -0.62 9.69; Rh 0.02 -6.02 -7.64; Rh 0.64 1.78 9.69; Rh 1.84 -1.83 9.69; Rh -2.97 0.58 9.69; Rh 3.04 0.58 9.69; Rh -1.76 2.98 9.70; Rh -1.76 -3.03 9.70; Rh -4.20 -0.60 -9.49; Rh 4.24 0.56 -9.49; Rh 0.60 -4.24 -9.50; Rh -2.98 -3.02 -9.74; Rh 3.03 -3.02 -9.74; Rh 1.84 4.18 9.69; Rh 5.45 -1.80 -9.49; Rh -0.56 5.39 9.69; Rh -5.37 1.78 9.69; Rh 0.02 -0.01 -11.54; Rh 1.24 -0.02 11.59; Rh -1.16 1.18 11.60; Rh 0.03 -2.42 11.59; Rh -2.37 -1.23 11.59; Rh 2.44 2.38 11.59; Rh -2.41 1.21 -11.79; Rh 1.24 2.42 -11.79; Rh -1.20 -2.43 -11.79; Rh 2.45 -1.23 -11.79; Rh 0.03 3.59 11.59; Rh -3.57 2.38 11.60; Rh -3.56 -1.23 -11.79; Rh 3.60 1.21 -11.79; Rh 1.24 -3.59 -11.79; Rh -4.77 -0.02 11.59; Rh 4.85 1.18 11.59; Rh -2.37 4.78 11.59; Rh 4.81 -2.43 -11.79; Rh 0.02 -6.02 -11.54; Rh -0.58 -0.63 13.49; Rh 0.63 1.79 13.49; Rh -0.58 1.78 -13.60; Rh -1.77 -0.61 -13.61; Rh 0.62 -1.80 -13.61; Rh 1.84 -1.83 13.49; Rh 1.81 0.59 -13.61; Rh -2.96 0.58 13.49; Rh 3.05 0.58 13.49; Rh -1.77 2.98 13.49; Rh -1.77 -3.03 13.49; Rh 1.84 4.18 13.49; Rh 0.62 4.21 -13.61; Rh -0.58 -4.23 -13.61; Rh 4.24 -0.61 -13.61; Rh -2.98 -3.01 -13.64; Rh 3.03 -3.01 -13.64; Rh -0.58 5.38 13.49; Rh -5.38 1.79 13.49; Rh 1.81 -5.42 -13.61"}, "run_times": ["relaxations with the learned potential PET-MAD, which propose the guest's sites, 3 runs (108 to 150 atoms): 79 to 201 s each on 16 vCPUs (AMD EPYC, Intel Xeon).", "r²SCAN relaxation, 16 runs (108 to 150 atoms): 100 to 681 s each on 8 vCPUs (AMD EPYC, Intel Xeon).", "r²SCAN single point, with a search for lower electronic states, in the DFT code, 2 runs (108 to 150 atoms): 33 to 117 s each on one H200.", "r²SCAN single point, with a search for lower electronic states, in the DFT code, 10 runs (108 to 150 atoms): 297 to 3,116 s each on 16 vCPUs (AMD EPYC, Intel Xeon).", "PBEsol stresses of the perfect crystal, for its lattice, in the DFT code (1 atoms): 6 s on 16 vCPUs (AMD EPYC).", "PBEsol single point, with a search for lower electronic states, in the DFT code, 2 runs (108 atoms): 144 to 259 s each on 8 vCPUs (AMD EPYC, Intel Xeon 6975P-C).", "RPBE stresses of the perfect crystal, for its lattice, in the DFT code (1 atoms): 5 s on 16 vCPUs (AMD EPYC).", "RPBE single point, with a search for lower electronic states, in the DFT code, 2 runs (108 atoms): 247 to 316 s each on 8 vCPUs (AMD EPYC).", "PBEsol single point, with a search for lower electronic states, in the DFT code, 2 runs (150 atoms): 31 to 38 s each on one H100.", "PBEsol single point, with a search for lower electronic states, in the DFT code, 2 runs (150 atoms): 31 to 41 s each on one H200.", "RPBE single point, with a search for lower electronic states, in the DFT code, 2 runs (150 atoms): 31 to 38 s each on one H100.", "RPBE single point, with a search for lower electronic states, in the DFT code, 2 runs (150 atoms): 27 to 40 s each on one H200.", "r²SCAN relaxation (150 atoms): 25 s on one H200.", "r²SCAN relaxation (150 atoms): 25 s on one H100.", "r²SCAN relaxation (150 atoms): 456 s on 16 vCPUs (AMD EPYC 9755).", "r²SCAN single point, with a search for lower electronic states, in the DFT code (150 atoms): 105 s on one H100."]}